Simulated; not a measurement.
{"formula": "La8Sn3Sb3", "space_group": "C2", "property": "orbital make-up of the electronic states", "method": {"name": "r²SCAN+rVV10, with Löwdin's projections of the states", "program": "our DFT code", "known_error": "In our tests on 61 crystals, our DFT code and VASP agreed within 0.05 eV on a centre and 1 point on a share nine times in ten, but another choice of orbitals often changes a share by 10 to 60% of itself, and typically moves a centre by 0.1 eV, or by 0.3 for an early metal's d and 0.7 for a metal's p."}, "notes": ["Our DFT code projects the states on free atoms' orbitals, made orthogonal by Löwdin's method, and our own script averages over energy, so counts and shares are approximate.", "A shell's centre is the mean energy of the middle 80% of its filled states, over all its element's atoms, and its marks are the means around their 10% and 90% points. Its count includes its share of the bonds, so a formally empty shell has one too.", "Energies are from the Fermi level, and states are counted down to −12 eV, or −17 for La 5d, Sn 5s, Sn 5p, Sb 5s and Sb 5p. A shell may have gaps between its marks, so its centre is a mean and needn't be a level. Weight in a distant band can pull a mark far out, and the centre too.", "Densities of states are of both spins, and are converged to about 5%, except beside narrow peaks and in dips. Those at the Fermi level are averaged over about 0.1 eV, so beside a steep edge they take in its tail.", "The rest of the states lies in shells that aren't named, such as most elements' outer s, or in no orbital, as between the atoms. Most metals' empty p shells aren't projected on, so their neighbours' counts and shares take in part of that weight.", "The d shell of La is wide enough to take in part of the neighbours' states, so its weight in the filled states and at the Fermi level can be too high.", "The f shell of La is empty in the free atom, so its count is mixed in from other states, and its weight in the filled states and at the Fermi level depends much on the projection.", "These states are calculated without spin–orbit coupling, which would split Sb 5p and Sn 5p."], "caution": "The crystal's structure or ground state is in some doubt; see the notes after the results.", "structure": {"cell": {"a": 13.771, "b": 9.737, "c": 9.725, "beta": 134.95}, "sites": [["La", "4c", 0.0696, 0, 0.7502], ["La", "4c", 0.0714, 0.3582, 0.8912], ["La", "4c", 0.1786, 0.7497, 0.2494], ["La", "4c", 0.1789, 0.6105, 0.6092], ["Sn", "2a", 0, 0.0552, 0], ["Sn", "4c", 0.1246, 0.6793, 0.8753], ["Sb", "2b", 0, 0.3038, 0.5], ["Sb", "4c", 0.2492, 0.4297, 0.3744]], "relaxed_in": "r²SCAN+rVV10", "starting_structure": "a guess, made by putting other elements into another crystal's structure, and relaxing or resizing it with learned potentials"}, "values": {"filled_shells": {"La 5d": {"electrons_per_atom": 2.1, "centre_eV": -2.02, "lower_mark_eV": null, "upper_mark_eV": -0.3}, "La 4f": {"electrons_per_atom": 0.1, "centre_eV": -1.53, "lower_mark_eV": -3.9, "upper_mark_eV": -0.3}, "Sn 5s": {"electrons_per_atom": 1.3, "centre_eV": -7.02, "lower_mark_eV": -7.3, "upper_mark_eV": -6.3}, "Sn 5p": {"electrons_per_atom": 3.0, "centre_eV": -1.59, "lower_mark_eV": -2.8, "upper_mark_eV": -0.9}, "Sb 5s": {"electrons_per_atom": 1.5, "centre_eV": -9.32, "lower_mark_eV": -9.5, "upper_mark_eV": -8.9}, "Sb 5p": {"electrons_per_atom": 3.6, "centre_eV": -2.61, "lower_mark_eV": -3.4, "upper_mark_eV": -1.5}}, "states_at_the_fermi_level_per_eV_per_atom": 0.96, "mean_states_per_eV_per_atom_in_ranges_from_the_fermi_level": {"−1.5 to 0 eV": 0.62, "−0.3 to 0 eV": 0.64, "0 to 0.3 eV": 1.13, "0 to 1.5 eV": 1.27}, "shares_at_the_fermi_level_percent": {"La 5d": 81, "La 4f": 7, "Sn 5p": 4, "Sb 5p": 3, "the rest": 6}, "states_at_the_fermi_level_per_eV_per_atom_of_its_element": {"La 5d": 1.35, "La 4f": 0.11, "Sn 5s": 0.01, "Sn 5p": 0.18, "Sb 5s": 0.011, "Sb 5p": 0.11}}, "ground_state": {"method": "r²SCAN+rVV10", "program": "our DFT code", "energy_above_hull_meV_per_atom": 1, "magnetic_order": "ferromagnetic", "kind_of_order_is_decided_in_this_method": false}, "notes_on_the_results": {"notes": ["Part of La 5d lies far down, among the s bands, which pull its lower mark down to −5.9 eV, so that isn't given as a value.", "Within 1.5 eV of the Fermi level the density of states, per eV and atom and averaged over about 0.1 eV, is highest (3.44) at the upper end of that range. Within 1.5 eV of the Fermi level it is lowest (0.036) at −0.50 eV.", "The remaining notes are on the crystal's structure and ground state.", "The magnetic order is undecided, since the lowest states are too close to rank with confidence. DFT often gives a metal weak moments that the real one lacks, so this one's may not be real."]}, "run_times": {"this_property": ["Our DFT code, r²SCAN+rVV10 single point with density of states (14 atoms, 5×5×5 k-mesh, 10×10×10 k-mesh for the density of states, spin-polarised): 8.9 min on 16 vCPUs (AMD EPYC)."]}}